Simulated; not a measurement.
{"property": "local vibrational modes of a defect", "host": "monoclinic ZrO₂", "formula": "ZrO2", "defect": "C on a site of O paired with Ge on a site of Zr", "symbol": "C_O–Ge_Zr", "charge": "-2", "space_group_of_the_host": "P2_1/c", "series": ["Local modes of C on a site of O paired with another defect, in monoclinic ZrO₂", "Local modes of C_O–Ge_Zr in monoclinic ZrO₂, by charge", "Local modes of C_O–Ge_Zr(-2) across hosts"], "method": "Every value is calculated by DFT, and not measured, in the plane-wave PAW program VASP 6.6.1, and is in the meta-GGA r²SCAN unless it's under another method's name. The cell has 72 sites, on the lattice of r²SCAN in our DFT code, with one mean-value k-point, a cutoff of 500 eV and the PAW files C_GW_new, Ge_d, O_GW_new and Zr_sv_GW. Its charge has a uniform background, and its forces no correction for that. Each run began with a rough one in PBEsol, from neutral atoms, whose mismatch in charge can set off a BRMIX warning there. The form and spin that it starts from were the lowest at this charge in HSE06, in a search of many sites, shapes and spins in our DFT code, on an earlier build, in which this charge is stable for some Fermi levels. That leaves out states whose carrier spreads into the host's bands. Such a search misses a lower form in about 4% of cases. r²SCAN relaxed that start, and moved the light atom (C#1) by ±0.02 Å along three axes. The other force constants began as the perfect supercell's in r²SCAN, with guessed springs for new bonds. Those that a local mode needs were then calculated, by further moves along it, until at least 95% of it lay along calculated moves. That analysis is by our own code. To compare methods, the screened hybrid HSE06 and the GGAs PBEsol and RPBE were each set to relax the defect in that cell, and to move one light atom there along its stiffest axis. All keep that one lattice. Each method's own would change its values. There is no dispersion term, spin–orbit coupling, temperature or zero-point expansion of the lattice.", "lab_check": "For modes of heavier atoms, r²SCAN passed a check against 45 measured lines in semiconductors, with none in an oxide. It found no mode for one. Its harmonic values of the rest were 2.0% off on average and 9% at worst, and its changes between defects in one host were 8% off, with the right sign in 269 of the 270 that were over 3%. HSE06 was about 2% off, and PBEsol and RPBE 3 to 4% too low. Over both H and heavier atoms, 45 isotope shifts were 4.6% off. Most of the measured lines were read in abstracts, reviews and tables, and no mode in a gap of the host's bands was among them.", "known_error": "In 95 defects in oxides, nitrides and other crystals with wide gaps, a cell of about twice this size changed local modes by 0.5% on average and 2.6% at most, but for one that relaxed otherwise. A 2×2×2 k-mesh changed those of about 120 defects by 0.2% on average and 3% at most. Harder PAW files at 950 eV changed 115 defects' modes by 0.5% on average and 7% at most. Moving every atom changed three defects' by at most 0.2%. A mode near a band's edge can count as local in one cell and not in another, and one can be missed if it's weakly localised, above all in a gap, or if it lies mostly on a displaced neighbour. Under 1,000 cm⁻¹ HSE06's values, which come from its forces, are now and then rough. ", "definitions": "A local mode here lies outside the perfect crystal's phonon bands (over 1% above their top, or in a gap and 2.5% clear of them), and has at least 30% of its kinetic energy on the light atoms and their neighbours. The defect's other atoms may have modes of their own, which are given apart, and only where they were calculated and lie over 2% above the bands. The point group is that of the atoms within about 3 Å of the defect, to 0.05 Å. Modes that it makes degenerate are given as one, at their mean, since the cell's shape and its k-points can split them, and can lower the point group too. Wavenumbers are harmonic unless they're called anharmonic, and are for each element's commonest isotope. Whether a mode shows in infrared absorption or Raman scattering isn't calculated. A light atom's force constants and own wavenumbers are with every other atom held, along its three principal axes, and aren't lines of a spectrum. Its quartiles are those of the wavenumbers among which its kinetic energy along that axis is shared once all atoms move. Inside the host's bands these are rough, since they rest mostly on the perfect crystal's force constants, and are no sharp lines. A small v is a vacancy.", "structure_in_r²SCAN": {"shape": "One Ge lies 0.45 Å from a 7-fold site of Zr, with 3 O at 1.81 to 1.93 Å and 1 C at 1.89 Å. One C lies on a 4-fold site of O, with 1 Ge at 1.89 Å, 3 Zr at 2.23 to 2.32 Å and 4 O at 2.71 to 2.83 Å. Those two atoms are 1.89 Å apart.", "point_group": "C1", "atoms_Å": {"C#1": "0.000 0.000 0.000", "Ge#2": "0.974 1.115 1.170", "Zr#3": "-1.607 -1.250 0.905", "Zr#4": "-1.181 0.869 -1.716", "Zr#5": "0.955 -1.685 -1.283", "O#6": "-2.418 -0.657 -1.038", "O#7": "-0.735 2.585 -0.578"}, "largest_force_left_eV/Å": 0.006}, "electrons_in_r²SCAN": {"net_spin_μB": 0, "least_gap_within_one_spin_at_the_k_point_eV": 2.64, "energies_of_other_net_spins_above_it_unrelaxed_eV": {"2 μB": 2.45}}, "top_of_the_host's_phonon_bands_in_r²SCAN": "806 cm⁻¹, from the force constants of a perfect cell of 144 sites. Those lack the long-range field of the longest longitudinal optical waves, which may lie higher, or in a gap. Without that field a gap among the optical bands can also close, and a mode in it then isn't listed.", "local_modes": "In r²SCAN none was found about C#1, whose motion is shared among the host's own modes, or only weakly localised.", "light_atoms_in_r²SCAN": [{"atom": "C#1", "neighbours_Å": {"Ge#2": 1.887, "Zr#3": 2.229, "Zr#4": 2.257, "Zr#5": 2.323, "O#6": 2.713, "O#7": 2.749}, "principal_axes": [{"axis": "-0.57 -0.52 -0.63", "force_constant_eV/Å²": 25.8, "own_wavenumber_cm⁻¹": 764, "quartiles_cm⁻¹": [800, 810, 810]}, {"axis": "-0.25 -0.62 0.74", "force_constant_eV/Å²": 14.4, "own_wavenumber_cm⁻¹": 571, "quartiles_cm⁻¹": [530, 590, 640]}, {"axis": "-0.78 0.58 0.23", "force_constant_eV/Å²": 11.0, "own_wavenumber_cm⁻¹": 499, "quartiles_cm⁻¹": [410, 490, 550]}]}], "own_wavenumber_of_C#1_along_its_stiffest_axis": {"by_method_cm⁻¹": {"r²SCAN": 764, "HSE06": 769, "PBEsol": 738, "RPBE": 749}, "methods'_range_as_%_of_their_mean": 4.0}, "bonds_by_method_Å": {"C#1–Ge#2": {"r²SCAN": 1.887, "HSE06": 1.888, "PBEsol": 1.895, "RPBE": 1.897}}, "host_crystal": {"primitive_cell_Å": ["5.1534 0.0000 -0.0098", "0.0000 5.2249 0.0000", "-0.8617 0.0000 5.2606"], "supercell_matrices": {"72 sites": [[-1, 1, 1], [-1, -1, 1], [1, 0, 2]]}}, "run_times": ["r²SCAN relaxation, force constants and local modes, in VASP, in the small cell (72 atoms): 3,029 s on 16 vCPUs (AMD EPYC).", "HSE06 relaxation and displacements, in VASP, in the small cell (72 atoms): 2,778 s on 32 vCPUs (AMD EPYC).", "PBEsol relaxation and displacements, in VASP, in the small cell (72 atoms): 435 s on 16 vCPUs (AMD EPYC).", "RPBE relaxation and displacements, in VASP, in the small cell (72 atoms): 464 s on 16 vCPUs (AMD EPYC).", "r²SCAN single point at another spin, in VASP, in the small cell (72 atoms): 170 s on 16 vCPUs (Intel Xeon)."]}